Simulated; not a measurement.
{"series": "Guests in PtAl₂, on the Pt site", "what_changes": "the guest", "about": "These values are gathered from the members' own records, and the series may have further members that aren't given here. A pair of members is compared in the methods that have both. The methods disagree on it if two put it in opposite orders, each by more than any stated margin, and it's otherwise too close to tell if one is within that margin. Signs are counted likewise. A percentage is null where the mean size is within the margin. Agreement between methods doesn't show that they're right.", "quantities": [{"quantity": "the solution energy from the guest's element, with the replaced atom going to its own pure element, in eV", "methods_and_checks": ["Calculated in the DFT code at 0 K, at r²SCAN's structures, which began from a learned potential's search. The other methods are single points. These solution energies haven't been checked against measurements."], "members": [{"member": "Li", "r²SCAN": 3.73, "PBEsol": 3.4, "RPBE": 3.39, "optB86b-vdW": 3.38}, {"member": "Be", "r²SCAN": 2.9, "PBEsol": 2.71, "RPBE": 2.67, "optB86b-vdW": 2.66}, {"member": "Na", "r²SCAN": 4.63, "PBEsol": 4.41, "RPBE": 4.45, "optB86b-vdW": 4.52}, {"member": "Mg", "r²SCAN": 4.19, "PBEsol": 3.89, "RPBE": 3.84, "optB86b-vdW": 3.87}, {"member": "Si", "r²SCAN": 2.13, "PBEsol": 1.88, "RPBE": 1.98, "optB86b-vdW": 1.98}, {"member": "K", "r²SCAN": 5.53, "PBEsol": 5.52, "RPBE": 5.46, "optB86b-vdW": 5.51}, {"member": "Ca", "r²SCAN": 3.85, "PBEsol": 3.55, "RPBE": 3.71, "optB86b-vdW": 3.67}, {"member": "Sc", "r²SCAN": 4.26, "PBEsol": 4.0, "RPBE": 3.94, "optB86b-vdW": 4.0}, {"member": "Ti", "r²SCAN": 4.6, "PBEsol": 4.35, "RPBE": 4.21, "optB86b-vdW": 4.27}, {"member": "V", "r²SCAN": 4.51, "PBEsol": 4.62, "RPBE": 4.32, "optB86b-vdW": 4.48}, {"member": "Cr", "r²SCAN": 4.16, "PBEsol": 4.33, "RPBE": 3.96, "optB86b-vdW": 4.17}, {"member": "Mn", "r²SCAN": 3.43, "PBEsol": 3.37, "RPBE": 3.12, "optB86b-vdW": 3.23}, {"member": "Fe", "r²SCAN": 3.18, "PBEsol": 2.59, "RPBE": 2.63, "optB86b-vdW": 2.54}, {"member": "Co", "r²SCAN": 2.37, "PBEsol": 1.85, "RPBE": 1.9, "optB86b-vdW": 1.81}, {"member": "Ni", "r²SCAN": 1.64, "PBEsol": 1.37, "RPBE": 1.41, "optB86b-vdW": 1.35}, {"member": "Cu", "r²SCAN": 2.27, "PBEsol": 2.04, "RPBE": 2.09, "optB86b-vdW": 2.06}, {"member": "Zn", "r²SCAN": 2.59, "PBEsol": 2.39, "RPBE": 2.47, "optB86b-vdW": 2.42}, {"member": "Ga", "r²SCAN": 2.29, "PBEsol": 2.12, "RPBE": 2.23, "optB86b-vdW": 2.18}, {"member": "Ge", "r²SCAN": 2.06, "PBEsol": 1.85, "RPBE": 2.01, "optB86b-vdW": 1.93}, {"member": "Y", "r²SCAN": 3.46, "PBEsol": 3.15, "RPBE": 3.29, "optB86b-vdW": 3.31}, {"member": "Zr", "r²SCAN": 4.54, "PBEsol": 4.3, "RPBE": 4.21, "optB86b-vdW": 4.27}, {"member": "Nb", "r²SCAN": 4.87, "PBEsol": 4.69, "RPBE": 4.51, "optB86b-vdW": 4.62}, {"member": "Mo", "r²SCAN": 4.73, "PBEsol": 4.44, "RPBE": 4.25, "optB86b-vdW": 4.32}, {"member": "Rh", "r²SCAN": 0.81, "PBEsol": 0.73, "RPBE": 0.69, "optB86b-vdW": 0.71}, {"member": "Pd", "r²SCAN": 1.0, "PBEsol": 0.77, "RPBE": 0.86, "optB86b-vdW": 0.83}, {"member": "Ag", "r²SCAN": 2.79, "PBEsol": 2.41, "RPBE": 2.58, "optB86b-vdW": 2.51}, {"member": "Cd", "r²SCAN": 3.38, "PBEsol": 3.06, "RPBE": 3.23, "optB86b-vdW": 3.14}, {"member": "In", "r²SCAN": 3.23, "PBEsol": 3.04, "RPBE": 3.2, "optB86b-vdW": 3.13}, {"member": "Sn", "r²SCAN": 2.83, "PBEsol": 2.69, "RPBE": 2.76, "optB86b-vdW": 2.76}, {"member": "Sb", "r²SCAN": 2.51, "PBEsol": 2.36, "RPBE": 2.45, "optB86b-vdW": 2.45}, {"member": "La", "r²SCAN": 3.71, "PBEsol": 3.45, "RPBE": 3.5, "optB86b-vdW": 3.67}, {"member": "Hf", "r²SCAN": 4.89, "PBEsol": 4.62, "RPBE": 4.5, "optB86b-vdW": 4.59}, {"member": "Ta", "r²SCAN": 5.25, "PBEsol": 5.03, "RPBE": 4.84, "optB86b-vdW": 4.93}, {"member": "W", "r²SCAN": 5.3, "PBEsol": 4.98, "RPBE": 4.78, "optB86b-vdW": 4.82}, {"member": "Re", "r²SCAN": 3.7, "PBEsol": 3.57, "RPBE": 3.37, "optB86b-vdW": 3.41}, {"member": "Os", "r²SCAN": 2.26, "PBEsol": 2.25, "RPBE": 2.08, "optB86b-vdW": 2.11}, {"member": "Ir", "r²SCAN": 0.58, "PBEsol": 0.64, "RPBE": 0.54, "optB86b-vdW": 0.56}, {"member": "Au", "r²SCAN": 1.37, "PBEsol": 1.17, "RPBE": 1.29, "optB86b-vdW": 1.25}, {"member": "Bi", "r²SCAN": 3.33, "PBEsol": 3.1, "RPBE": 3.22, "optB86b-vdW": 3.2}], "agreement": {"margin": 0.05, "all methods": {"on_each_member's_sign": {"agree": 39, "disagree": 0}, "on_each_pair's_order": {"agree": 691, "disagree": 19, "too_close_to_tell": 31}}, "PBEsol against r²SCAN": {"on_each_member's_sign": {"agree": 39, "disagree": 0}, "on_each_pair's_order": {"agree": 699, "disagree": 9, "too_close_to_tell": 33}, "mean_difference": -0.209, "mean_absolute_difference_as_percent_of_the_mean_size": 6.9, "mean_absolute_difference_in_changes_between_members_as_percent_of_their_mean_size": 10.4}, "RPBE against r²SCAN": {"on_each_member's_sign": {"agree": 39, "disagree": 0}, "on_each_pair's_order": {"agree": 702, "disagree": 12, "too_close_to_tell": 27}, "mean_difference": -0.229, "mean_absolute_difference_as_percent_of_the_mean_size": 6.9, "mean_absolute_difference_in_changes_between_members_as_percent_of_their_mean_size": 11.0}, "optB86b-vdW against r²SCAN": {"on_each_member's_sign": {"agree": 39, "disagree": 0}, "on_each_pair's_order": {"agree": 703, "disagree": 12, "too_close_to_tell": 26}, "mean_difference": -0.211, "mean_absolute_difference_as_percent_of_the_mean_size": 6.4, "mean_absolute_difference_in_changes_between_members_as_percent_of_their_mean_size": 10.9}}}]}